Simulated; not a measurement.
{"material": "Fm-3m Pt(111) on R-3m Bi₂Te₂S(0001)", "family": "metals on semiconductors and insulators", "design": {"substrate": "Bi2Te2S", "film": "Pt", "fit": 1}, "method": "One abrupt interface between two stoichiometric slabs in vacuum, at 0 K, with the film strained to the substrate. Indices are on the axes of each space group's standard setting. Each crystal was relaxed beforehand in r²SCAN+rVV10 in VASP. The learned potential PET-MAD ranked its faces and endings, and with D3 chose the arrangement, and but for magnetic metals and some other magnets set the film's thinning and inner displacements and each slab's far face, which DFT holds as they are. r²SCAN+rVV10 in our DFT code (PAW, 480 eV, dipole correction) relaxed up to 6 Å on each side of the interface, and the same atoms of each slab alone, for up to three pairs of endings. The values are those of the pair with the highest work of separation less the cost of its two cuts, which is the potential's. Band edges are those of the unstrained bulk crystals in HSE06, plus any spin–orbit shift, lined up by the atoms' potentials in each slab's middle, and followed to the interface along any field there. The spin–orbit shifts of Bi₂Te₂S are HSE06's own, on that build. They're how far the whole zone's edges move, against the mean potential, when the coupling is turned on.", "check_against_measurements": {"summary": "The barriers were compared with published measurements on 249 pairs, whatever face was measured and with a pair's two barriers related by its measured gap, and were 0.45 eV off for electrons and 0.53 for holes (root mean square), with the largest misses on wide gaps. Their differences between two substrates under one metal beat predicting none, though for electrons only narrowly without the gaps of over 5 eV, but those between two metals on one substrate didn't: they were 0.44 eV off against 0.38, though 70% of those measured at 0.2 eV or more had the right sign. The works were compared with those of 62 pairs, mostly from liquid drops on ceramics or glass and then raised by 28% (the median by which the solid metals' calculated surface energies exceed their liquids' measured surface tensions), and were 0.76 J/m² too high on average, most of all on nitrides, SiC and diamond, and their differences were worse than predicting none (1.04 against 0.54 J/m²). The dipole is unchecked. Where two metals' barriers were calculated to differ by 0.65 eV or more, the measured difference was typically a third of that, so a ranking of metals is the calculation's, and may not hold in real contacts. The 25 electron barriers that were calculated at 0.6 eV or less, with 1.5 eV or more for holes, were 0.5 eV too low on average. About a fifth of the library was added after this comparison: most of its magnets, ordered alloys and semimetals, every crystal of over 24 atoms, and those with Pr, Nd or a noble gas. Eleven electron barriers with those metals, seven of them Cr's, were then 0.77 eV off, or 0.43 without Cr on BN, which was 2.2 eV too low. Three more were stopped unfinished.", "properties": {"electron barrier": {"bar": "missed, with an error in a change of substrate of 0.63 eV, against a bar of 0.40 and 1.31 for predicting no change", "least_change_taken_as_resolved": "0.65 eV"}, "hole barrier": {"bar": "missed, with an error in a change of substrate of 0.80 eV, against a bar of 0.40 and 1.71 for predicting no change", "least_change_taken_as_resolved": "0.8 eV"}}, "failed": {"a barrier's change between two metals on one substrate": "an error of 0.44 eV, against a bar of 0.40 and 0.38 for predicting no change", "work of separation": "an error in a change of 1.04 J/m², against a bar of 0.45 and 0.54 for predicting no change"}}, "known_limit": "Against measurements of liquid metals on crystals with a gap, this method's works of separation did worse than predicting no change. They are those of ideal, clean faces, and can be many times the measured ones, above all on diamond, SiC and nitrides. Our DFT code often warns that a k-mesh, which is shifted off Γ, lacks the crystal's symmetry. For 107 bulk crystals with that warning, the HSE06 gaps were within 0.1 eV of VASP's. Its effect on the slabs is untested.", "warnings": ["Nothing tests how far the two crystals would react in time, or whether this interface could be grown. Other faces, endings or oxygen contents can give very different values."], "caution": "Some of these results are doubtful; see the notes after them.", "substrate": {"formula": "Bi2Te2S", "space_group": "R-3m", "lattice_lengths_A": [4.259, 4.259, 30.581], "face": "(0001)", "cells_in_the_ending": 1, "outer_planes_before_relaxing": "Te, Bi at 1.8 Å", "on_the_relaxed_bare_face": "each element's outermost atom lies at a depth of 0.0 Å for Te, 1.8 Å for Bi and 3.5 Å for S", "hse06_gap_eV": 0.14, "r2scan_rvv10_gap_without_spin_orbit_coupling_eV": 0.61, "spin_orbit_coupling_included": true, "bare_ionisation_energy_eV": 5.33, "bare_electron_affinity_eV": 5.2}, "film": {"formula": "Pt", "space_group": "Fm-3m", "lattice_lengths_A": [3.935, 3.935, 3.935], "face": "(111)", "cells_in_the_ending": 1, "outer_planes_before_relaxing": "Pt, Pt at 2.3 Å", "note": "The lattice lengths are the unstrained crystal's, and the bare levels the strained film's.", "bare_work_function_eV": 5.85}, "fit": "7 cells of Pt(111) on 3 of Bi₂Te₂S(0001), with [2-31] along [10-10], in 47.1 Å² and 87 atoms; the film is strained by +0.2% and +0.2% in the plane and −0.1% along its normal", "values": {"electron_barrier_eV": null, "hole_barrier_eV": null, "work_of_separation_J_per_m2": 1.38, "shortest_distance_across_A": 2.54, "interface_dipole_eV": null}, "standard_errors": {"electron_barrier_eV": null, "hole_barrier_eV": null, "interface_dipole_eV": null}, "definitions": {"electron_barrier_eV": "The substrate's conduction edge less the Fermi level.", "hole_barrier_eV": "The Fermi level less the substrate's valence edge.", "work_of_separation_J_per_m2": "The energy to part the interface into two relaxed slabs, with the film still strained.", "shortest_distance_across_A": "The shortest distance between an atom of the substrate and one of the film.", "interface_dipole_eV": "How far joining raises the film's levels against the substrate's, from where a common vacuum level puts them.", "standard_errors": "Rough allowances for tied endings, a field in a slab, charge in r²SCAN's bands or a semimetal's gap on the k-mesh. They aren't statistical, and leave out the method's own error."}, "search": ["the learned potential PET-MAD, with D3's dispersion, relaxed 32 placings, and has a work of separation of 1.37 J/m² for this one", "Bi₂Te₂S ends, before relaxing and in one cell of its face, in Te, Bi at 1.8 Å"], "other_endings": [], "bonding": "shortest distance across 2.54 Å (Pt–Te, the film's atom first); contacts within 1.17 times their covalent radii and 0.7 Å of both atoms' shortest: Pt–Te 14.9 per nm² at 2.54–2.74 Å", "structure": {"cell_A": [[0.0, 7.377, 0.0], [-6.389, -3.689, 0.0], [0.0, 0.0, 56.0]], "symbols": "Te Bi S Bi Te Te Bi S Bi Te Te Bi S Bi Te Te Bi S Bi Te Te Bi S Bi Te Te Bi S Bi Te Te Bi S Bi Te Te Bi S Bi Te Te Bi S Bi Te Pt Pt Pt Pt Pt Pt Pt Pt Pt Pt Pt Pt Pt Pt Pt Pt Pt Pt Pt Pt Pt Pt Pt Pt Pt Pt Pt Pt Pt Pt Pt Pt Pt Pt Pt Pt Pt Pt Pt Pt Pt Pt", "substrate_atoms": 45, "positions_from_the_learned_potential_A": [[-2.12, 3.69, 7.46], [-2.12, 1.24, 9.23], [-4.25, 2.46, 10.97], [-2.13, 3.69, 12.69], [-2.13, 1.23, 14.47], [-4.26, 2.46, 17.65], [-4.26, 0.0, 19.43], [-2.13, 1.23, 21.16], [-4.26, 2.46, 22.89], [-4.26, 0.0, 24.67], [-2.13, 1.23, 27.85], [-4.26, 2.46, 29.62], [-4.2, -0.01, 31.36], [-2.14, 1.3, 33.04], [-4.27, 2.45, 35.0], [-4.25, 0.0, 7.46], [-4.25, -2.45, 9.23], [-6.38, -1.23, 10.97], [-4.26, -0.0, 12.69], [-4.26, -2.46, 14.47], [-0.0, 2.46, 17.65], [-6.39, -3.69, 19.43], [-4.26, -2.46, 21.16], [-0.0, 2.46, 22.89], [-6.39, -3.69, 24.67], [-4.26, -2.46, 27.85], [-6.39, -1.23, 29.62], [-0.04, 7.32, 31.37], [-4.34, -2.5, 33.05], [-0.01, 2.45, 35.03], [-6.38, 3.69, 7.46], [-6.38, 1.24, 9.23], [-2.12, -1.23, 10.97], [-0.0, -0.0, 12.69], [-6.39, 1.23, 14.47], [-2.13, -1.23, 17.65], [-2.13, 3.69, 19.43], [-0.0, 4.92, 21.16], [-2.13, -1.23, 22.89], [-2.13, 3.69, 24.67], [-0.0, 4.92, 27.85], [-2.13, -1.23, 29.62], [-2.16, 3.75, 31.36], [-6.34, 1.18, 33.04], [-2.14, 6.14, 34.64], [-2.45, 0.34, 48.54], [-3.66, -0.71, 46.26], [-1.22, 1.4, 44.01], [-2.44, 0.34, 41.76], [-3.66, -0.7, 39.49], [-3.97, 0.85, 37.21], [-6.1, -2.82, 48.54], [-0.92, -0.18, 46.26], [-4.87, -1.76, 44.01], [-6.1, -2.82, 41.77], [-0.92, -0.19, 39.49], [-1.25, 1.39, 37.23], [-0.62, 5.61, 48.54], [-1.83, 4.56, 46.26], [-5.79, 2.98, 44.01], [-0.62, 5.61, 41.76], [-1.85, 4.56, 39.49], [-2.14, -1.23, 37.21], [-3.36, 5.09, 48.54], [-4.57, 4.03, 46.26], [-2.13, 6.14, 44.01], [-3.35, 5.09, 41.76], [-4.58, 4.04, 39.52], [-4.87, -1.77, 37.23], [-4.27, 2.45, 48.54], [-5.48, 1.4, 46.26], [-3.05, 3.51, 44.01], [-4.27, 2.45, 41.77], [-5.5, 1.39, 39.52], [-5.82, 2.99, 37.21], [-5.18, -0.18, 48.54], [-0.01, 2.45, 46.26], [-3.96, 0.87, 44.01], [-5.18, -0.18, 41.77], [-0.01, 2.45, 39.55], [-0.32, 4.05, 37.23], [-1.53, 2.98, 48.54], [-2.74, 1.92, 46.26], [-0.31, 4.03, 44.01], [-1.53, 2.98, 41.77], [-2.74, 1.92, 39.52], [-3.04, 3.52, 37.2]], "relaxed_positions_A": [[-2.12, 3.69, 7.46], [-2.12, 1.24, 9.23], [-4.25, 2.46, 10.97], [-2.13, 3.69, 12.69], [-2.13, 1.23, 14.47], [-4.26, 2.46, 17.65], [-4.26, 0.0, 19.43], [-2.13, 1.23, 21.16], [-4.26, 2.46, 22.89], [-4.26, 0.0, 24.67], [-2.13, 1.23, 27.85], [-4.26, 2.46, 29.62], [-4.21, -0.02, 31.35], [-2.14, 1.34, 33.09], [-4.27, 2.46, 35.05], [-4.25, 0.0, 7.46], [-4.25, -2.45, 9.23], [-6.38, -1.23, 10.97], [-4.26, 0.0, 12.69], [-4.26, -2.46, 14.47], [0.0, 2.46, 17.65], [-6.39, -3.69, 19.43], [-4.26, -2.46, 21.16], [0.0, 2.46, 22.89], [-6.39, -3.69, 24.67], [-4.26, -2.46, 27.85], [-6.39, -1.23, 29.62], [-0.05, 7.34, 31.35], [-4.36, -2.52, 33.08], [-0.0, 2.45, 35.04], [-6.38, 3.69, 7.46], [-6.38, 1.24, 9.23], [-2.12, -1.23, 10.97], [0.0, 0.0, 12.69], [-6.39, 1.23, 14.47], [-2.13, -1.23, 17.65], [-2.13, 3.69, 19.43], [0.0, 4.92, 21.16], [-2.13, -1.23, 22.89], [-2.13, 3.69, 24.67], [0.0, 4.92, 27.85], [-2.13, -1.23, 29.62], [-2.14, 3.74, 31.35], [-6.3, 1.17, 33.08], [-2.14, 6.14, 34.67], [-2.45, 0.34, 48.56], [-3.66, -0.72, 46.28], [-1.23, 1.39, 44.04], [-2.44, 0.34, 41.79], [-3.66, -0.7, 39.53], [-3.96, 0.86, 37.24], [-6.1, -2.82, 48.56], [-0.92, -0.19, 46.28], [-4.88, -1.77, 44.04], [-6.1, -2.83, 41.81], [-0.92, -0.19, 39.53], [-1.23, 1.4, 37.26], [-0.62, 5.61, 48.56], [-1.84, 4.55, 46.28], [-5.79, 2.97, 44.04], [-0.62, 5.61, 41.79], [-1.85, 4.56, 39.53], [-2.14, -1.23, 37.21], [-3.36, 5.08, 48.56], [-4.57, 4.03, 46.28], [-2.14, 6.13, 44.04], [-3.35, 5.09, 41.79], [-4.58, 4.04, 39.56], [-4.87, -1.76, 37.26], [-4.28, 2.45, 48.56], [-5.49, 1.39, 46.28], [-3.05, 3.5, 44.04], [-4.27, 2.45, 41.79], [-5.49, 1.39, 39.55], [-5.81, 2.99, 37.24], [-5.19, -0.19, 48.56], [-0.01, 2.44, 46.28], [-3.96, 0.87, 44.04], [-5.17, -0.19, 41.81], [-0.01, 2.45, 39.59], [-0.31, 4.04, 37.25], [-1.54, 2.97, 48.56], [-2.75, 1.92, 46.28], [-0.31, 4.03, 44.04], [-1.53, 2.99, 41.81], [-2.74, 1.92, 39.55], [-3.04, 3.52, 37.24]], "largest_force_eV_per_A": 0.014}, "notes_on_the_results": {"warnings": ["Spin–orbit coupling may close or invert Bi₂Te₂S's gap, so its edges may be out by a few tenths of an eV.", "The Fermi level has reached r²SCAN's own conduction band, whose carriers hold it back, so the barriers are less sure. The edges are read just behind the relaxed atoms.", "The comparison with measurements had no search of the whole zone, and took every spin–orbit shift from r²SCAN, so it doesn't test how the edges of Bi₂Te₂S are found here."], "why_null": "Values of electron_barrier_eV, hole_barrier_eV and interface_dipole_eV that aren't known to be sound are left out."}, "run_times": ["structure search with the learned potential PET-MAD and D3 (87 atoms): 126 s on 16 vCPUs (AMD EPYC).", "r²SCAN+rVV10 potentials and edges of a bulk crystal in our DFT code (5 atoms): 14 s on 16 vCPUs (AMD EPYC).", "HSE06 band edges of a bulk crystal in our DFT code (5 atoms): 16 s on 16 vCPUs (AMD EPYC).", "r²SCAN+rVV10 relaxation of a slab in our DFT code, 3 runs (42 to 87 atoms): 32 to 429 s each on 16 vCPUs (AMD EPYC).", "r²SCAN+rVV10 single point of a slab in our DFT code, 3 runs (42 to 87 atoms): 66 to 377 s each on 16 vCPUs (AMD EPYC).", "HSE06 band edges of Bi₂Te₂S, at listed points and over the zone, in our DFT code (5 atoms): 21 s on 16 vCPUs (Intel Xeon).", "HSE06 band edges of Bi₂Te₂S over the zone, without and with spin–orbit coupling, each started from r²SCAN, in our DFT code (5 atoms): 418 s on 16 vCPUs (Intel Xeon)."]}